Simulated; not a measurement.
{"property": "ideal shear strength", "host": "GeO2", "host_structure": "rutile-type", "load": "shear on (1 1 0) along [0 0 1]", "series": ["Ideal strengths of rutile-type GeO2", "The ideal strength of rutile-type crystals in shear on (1 1 0) along [0 0 1]"], "definition": "The crystal's (1 1 0) planes, whose normal is z, are sheared evenly towards [0 0 1], which is x, with its atoms and the other five stresses relaxed. The ideal strength is the first peak of the true stress against the engineering strain, along a path that keeps the cell's periodicity and the symmetry that the load leaves. It is an upper bound for a crystal with no defects, and real ones usually fail far below it.", "method": "r²SCAN, PBEsol and RPBE each relaxed the crystal and followed its own path, in VASP 6.6.1 (a patched build), in a cell of 6 atoms with 432 k-points and Gaussian smearing of 0.07 eV. All values are from plane waves to 600 eV and the PAW datasets Ge_d_GW and O_GW_new. Stresses were corrected for the basis's Pulay stress. An optimiser of ours relaxed whatever the load's symmetry leaves free, until what was left should change the stress by about 1% or 0.02 GPa, though a point, even the peak, can be some 6% high where the crystal is about to give way. The highest point was then nudged, within that symmetry, and relaxed again more tightly. A fall of under 2% or 0.03 GPa isn't counted as a peak. The peak is the highest calculated point, so its strain can be off by half a step, and its stress can be about 2% low. HSE06 is a single point at r²SCAN's peak, on 54 k-points. Its stress is the slope of its energy along that path, with r²SCAN's change to the finer mesh added, so it only estimates its own peak. The runs had no spin. r²SCAN's path was tested near its highest stress, and further back if it was unstable there. The test took the phonons by finite displacements (Phonopy), at the 4 wavevectors of a supercell of 24 atoms with 32 k-points, and long waves in every direction from the elastic constants under that stress. It misses instabilities at other wavevectors, and any that has healed by that strain. Wavevectors are in the conventional cell's reciprocal vectors. A long wave's stiffness isn't given where a phonon at Γ is imaginary. Gaps are those on the k-mesh. There is no spin–orbit coupling, zero-point motion or temperature.", "known_errors": "On the cases calculated so far, the main method missed its check against published measurements, most of them taken from abstracts or at second hand: a crystal's lowest limit in shear differed from the stress at an indenter's first pop-in by 38% (1.9 GPa) at the median of 22 crystals, and was the higher in 12, and the order was right in 83% of the pairs whose measurements differ by over 30%. In a sample of cases, a finer k-mesh with less smearing moved most peaks by under 1%, but several metals' by up to 7%. Where a curve pauses, the mesh can also decide whether that pause counts as the first peak, and so change the value severalfold. Single points in a second code, our DFT code, on the same structures gave most peak stresses within 2%, and all over 1 GPa within 6%. Where PBEsol's peak was estimated in the same way as HSE06's, as a test, it missed that functional's own by 1% at the median, but by over 10% in a few cases.", "peak_stress_GPa": {"r2SCAN": 28.7, "PBEsol": 25.7, "RPBE": 19.9, "HSE06": 28.3}, "agreement": "The methods span 8.8 GPa, or 34% of their mean size.", "strain_at_the_peak_percent": {"r2SCAN": 24.5, "PBEsol": 24.5, "RPBE": 22.9}, "how_the_path_ends": {"r2SCAN, PBEsol and RPBE": "The stress passes through a smooth peak."}, "earlier_instability": "In r²SCAN the path becomes unstable at about 19.0% strain and 25.5 GPa, which is 89% of its highest stress, by a soft phonon at q = (0.5, 0.5, 0). Beyond that the crystal would leave this path. It may fail there, or turn into a less symmetric form that carries more, which wasn't followed.", "peak_stress_over_modulus_under_this_load_r2SCAN": 0.182, "unstrained_crystal": {"space_group": "P4_2/mnm (136)", "conventional_cell_to_which_the_indices_refer": {"r2SCAN": {"a_ang": 4.419, "c_ang": 2.876}, "PBEsol": {"a_ang": 4.427, "c_ang": 2.883}, "RPBE": {"a_ang": 4.54, "c_ang": 2.912}}, "modulus_under_this_load_from_the_elastic_constants_r2SCAN_GPa": 158, "the_same_from_a_parabola_through_the_path's_first_three_points_r2SCAN_GPa": 158, "structure_r2SCAN": {"cell_ang": [[0.0, 3.124, 3.124], [0.0, -3.124, 3.124], [2.876, 0.0, 0.0]], "atoms_ang": ["Ge 0.000 0.000 0.000", "Ge 1.438 0.000 3.124", "O 0.000 0.000 1.912", "O 0.000 0.000 4.336", "O 1.438 -1.912 3.124", "O 1.438 1.912 3.124"]}}, "path_r2SCAN": {"columns": ["strain_percent", "stress_GPa", "energy_meV_per_atom", "volume_change_percent", "strain_along_z_percent", "the_Ge–O_bond_that_stretches_most_ang", "gap_eV"], "rows": ["0.0 | 0.0 | 0.0 | 0.0 | 0.0 | 1.912 | 2.39", "1.4 | 2.2 | 0.9 | 0.0 | 0.0 | 1.913 | 2.39", "3.5 | 5.46 | 5.6 | 0.1 | 0.1 | 1.915 | 2.38", "7.0 | 10.8 | 22.2 | 0.4 | 0.3 | 1.923 | 2.32", "10.5 | 15.8 | 49.6 | 0.8 | 0.8 | 1.938 | 2.24", "14.0 | 20.3 | 87.0 | 1.5 | 1.4 | 1.96 | 2.13", "17.5 | 24.2 | 133.7 | 2.3 | 2.2 | 1.991 | 2.01", "21.0 | 27.2 | 188.1 | 3.4 | 3.3 | 2.034 | 1.9", "24.5 | 28.7 | 248.5 | 4.8 | 4.8 | 2.098 | 1.81", "28.0 | 28.0 | 311.2 | 6.7 | 6.9 | 2.19 | 1.76"]}, "tests_of_stability_r2SCAN": {"columns": ["strain_percent", "lowest_phonon", "stiffness_of_the_softest_long_wave_GPa"], "rows": ["14.0 | 3.36 THz at q = (0.5, 0.5, 0) | 54.7", "17.5 | 2.63 THz at q = (0.5, 0.5, 0) | 42.1", "21.0 | 3.50i THz at Γ | –", "24.5 | 7.11i THz at Γ | –"]}, "path_PBEsol_strain_percent_and_stress_GPa": "0.0 0.0; 1.4 1.97; 3.5 4.92; 7.0 9.71; 10.5 14.3; 14.0 18.4; 17.5 21.9; 21.0 24.4; 24.5 25.7; 28.0 25.1", "path_RPBE_strain_percent_and_stress_GPa": "0.0 0.0; 1.4 1.67; 3.5 4.17; 7.0 8.22; 10.5 12.0; 14.0 15.3; 17.5 18.0; 21.0 19.6; 22.9 19.9; 24.5 19.7; 25.4 19.3; 26.2 18.7; 28.0 16.6", "at_the_highest_stress_r2SCAN": {"space_group": "C2/m (12)", "stresses_xx_yy_zz_yz_xz_xy_GPa_tension_positive": [-0.01, -0.01, -0.01, 0.0, 28.7, 0.0], "bonds_in_the_cell_with_their_lengths_unstrained_and_here_ang": ["2 Ge–O: 1.91 to 2.10", "2 Ge–O: 1.88 to 2.03", "2 Ge–O: 1.91 to 1.98", "4 Ge–O: 1.88 to 1.86", "2 Ge–O: 1.88 to 1.75"], "structure": {"cell_ang": [[0.765, 3.201, 3.275], [0.765, -3.201, 3.275], [2.808, 0.0, 0.0]], "atoms_ang": ["Ge 0.000 0.000 0.000", "Ge 2.169 0.000 3.275", "O 0.577 0.000 2.017", "O 0.954 0.000 4.534", "O 2.169 -1.976 3.275", "O 2.169 1.976 3.275"]}}, "gaps_there_on_HSE06's_mesh_eV": {"HSE06": 3.02, "r2SCAN": 1.81}, "run_times": ["r²SCAN relaxation of the crystal, in VASP (6 atoms): 250 s on 16 vCPUs (AMD EPYC).", "r²SCAN relaxations along the path, in VASP (6 atoms): 548 s on 16 vCPUs (Intel Xeon).", "HSE06 single point at the peak, in VASP (6 atoms): 373 s on 32 vCPUs (AMD EPYC).", "r²SCAN single point at the peak, in VASP (6 atoms): 23 s on 16 vCPUs (AMD EPYC).", "r²SCAN phonons and stiffness of the unstrained crystal, in VASP (24 atoms): 559 s on 32 vCPUs (AMD EPYC).", "r²SCAN phonons and stiffness of the strained crystal, in VASP, 4 runs (24 atoms): 1,322 to 1,736 s each on 32 vCPUs (AMD EPYC, Intel Xeon).", "PBEsol relaxation of the crystal, in VASP (6 atoms): 48 s on 16 vCPUs (AMD EPYC).", "PBEsol relaxations along the path, in VASP (6 atoms): 264 s on 16 vCPUs (Intel Xeon).", "RPBE relaxation of the crystal, in VASP (6 atoms): 59 s on 16 vCPUs (AMD EPYC).", "RPBE relaxations along the path, in VASP (6 atoms): 540 s on 16 vCPUs (AMD EPYC)."]}